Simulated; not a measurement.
{"property": "how strain changes a point defect's energies", "host": "β-Si3N4", "formula": "Si3N4", "defect": "Hf on a site of Si paired with an interstitial O", "symbol": "Hf_Si–O_i", "method": "Plane-wave PAW DFT, in a supercell of 168 sites with one k-point away from Γ, Gaussian smearing of 0.01 eV and no symmetry, at 0 K and without vibrations, dispersion or spin–orbit coupling. Each charge starts from its own lowest site, structure and spin, which a search of many sites, rebonded shapes and random moves had found in r²SCAN and HSE06, without strain and with an older build. HSE06 relaxed the atoms to 0.005 eV/Å without strain, and to 0.01 at each strain of the series. DD-r²SCAN and r²SCAN each moved the atoms again, without strain. Each method has its own lattice and elastic constants, and its cutoff's middle is 510 eV in HSE06, 570 eV in DD-r²SCAN and 570 eV in r²SCAN. DD-r²SCAN is a dielectric-dependent global hybrid on r²SCAN, whose 24.8% of exact exchange is the inverse of r²SCAN's optical permittivity. Each relaxed cell was searched for lower electronic states. A strained one starts from the unstrained structure and magnetic order, so another form may come lower under strain. Dipoles come from the stress less the perfect supercell's, averaged over the defect's own symmetry. Charged formation energies have Kumagai and Oba's correction, with r²SCAN's static permittivity and its slope in the strain. Their dipoles take the band edge's own slope, in place of the program's estimated offset.", "known_error": "Against measurements, and as a share of their mean size, HSE06 missed the volumes of 12 dopants in Si, Ge, GaAs and diamond by 20% on average, the pressure shifts of 16 levels in Si, Ge, GaAs and InP by 19%, and the traceless dipoles of 6 defects in Si and diamond by 26%, with every clear sign right. Most of those levels' shifts are largely the band's own. No other host was checked, and so no oxide or nitride.", "definitions": "Strain and stress are positive in tension. The conventional cell's a lies along x and its b in the plane of x and y, and tensors are listed as xx, yy, zz, yz, xz and xy. The elastic dipole is minus the formation energy's slope in the strain, with the atoms' chemical potentials fixed. The relaxation volume is that energy's slope in the pressure, where 1 Å³ is 6.24 meV/GPa. It's the crystal's change of volume at a fixed number of sites. An atom's listed neighbours are only its nearest, and may leave out bonds that are over about a tenth longer. A charged defect's values depend on where its electrons go, and have the Fermi level tied to the valence band's top unless they name the conduction band. Where a strain splits either edge, dipoles and slopes take its mean, while the series takes the highest valence state and the lowest conduction one. Under biaxial strain the crystal is a film on the named plane with a free face, and under uniaxial stress a bar along the named direction with free sides, both by linear elasticity. Slopes are for the printed orientation under each equivalent plane or direction. The series takes at each sign the one that lowers the energy most, as if the defect could turn. Each charge is oriented and turned by itself, so the difference of two charges' printed slopes needn't be a level's. The values hold only for the printed form and its copies under the host's symmetry. Any form on an unlike site or along an unlike bond wasn't strained, though it can lie close in energy and have slopes of the other sign.", "notes": ["At a biaxial strain of -2% in HSE06, the charge -2 may have changed its form, as an atom moved 0.47 Å.", "At a biaxial strain of -1% in HSE06, the charge -2 may have changed its form, as an atom moved 0.34 Å and its energy is 47 meV higher than the stresses account for."], "host_crystal": {"space_group": "P6_3/m", "a_b_c_Å": {"HSE06": [7.598, 7.598, 2.903], "DD-r²SCAN": [7.566, 7.566, 2.892], "r²SCAN": [7.605, 7.605, 2.906]}, "volume_per_atom_Å3": {"HSE06": 10.36, "DD-r²SCAN": 10.24, "r²SCAN": 10.4}, "bulk_modulus_GPa": {"HSE06": 257, "DD-r²SCAN": 269, "r²SCAN": 254}, "elastic_constants_in_HSE06_GPa": {"C11": 439, "C12": 199, "C13": 116, "C33": 571, "C44": 109, "C66": 120}, "band_gap_eV": {"HSE06": 5.78, "DD-r²SCAN": 7.01, "r²SCAN": 4.99}, "gap_under_pressure_meV_per_GPa": {"HSE06": 13.8, "DD-r²SCAN": 14.1, "r²SCAN": 14.4}, "dipole_to_add_per_unit_charge_for_the_conduction_band_in_HSE06_eV": [-4.3, -4.3, 21.1, 0.0, 0.0, 0.0]}, "states": [{"charge": 0, "net_spin_μB": 0, "structure_in_HSE06": {"point_group_within_0.1_Å": "m", "in_words": "One Hf has 4 N at 1.99 to 2.14 Å and 1 O at 2.02 Å, and lies 0.28 Å from a site of Si, which in the perfect crystal has 4 neighbours at a mean 1.73 Å. One O lies between the sites, with 1 N at 1.46 Å and 1 Hf at 2.02 Å. The host's other largest moves are N by 0.42 Å and N by 0.42 Å.", "nearest_atoms_Å": ["Hf 1.01 -0.04 0.00", "O -1.01 0.04 0.00", "N -0.66 -1.38 0.00", "N 1.05 0.85 -1.78", "N 1.05 0.85 1.78", "N 2.43 -1.49 0.00"]}, "Bader_charges_and_volumes_in_HSE06": "Hf +2.47 e and 10.4 Å³; O -0.78 e and 12.7 Å³; the perfect host's N -2.39 e and 15.7 Å³; the perfect host's Si +3.19 e and 3.2 Å³", "elastic_dipole_eV": {"HSE06": [16.8, 22.5, 29.5, 0.0, 0.0, 1.0], "DD-r²SCAN": [17.6, 23.2, 30.6, 0.0, 0.0, 1.2], "r²SCAN": [16.8, 22.2, 29.2, 0.0, 0.0, 1.3]}, "relaxation_volume_Å3": {"HSE06": 14.2, "DD-r²SCAN": 14.0, "r²SCAN": 14.2}, "slopes_of_the_formation_energy": {"meV_per_%_of_biaxial_strain": {"(0 0 1)": {"HSE06": -273, "DD-r²SCAN": -284, "r²SCAN": -274}}, "meV_per_%_of_strain_under_uniaxial_stress": {"[1 0 0]": {"HSE06": -38, "DD-r²SCAN": -42, "r²SCAN": -41}, "[1 1 0]": {"HSE06": -111, "DD-r²SCAN": -116, "r²SCAN": -114}, "[0 1 0]": {"HSE06": -87, "DD-r²SCAN": -87, "r²SCAN": -82}}}}, {"charge": -2, "net_spin_μB": 0, "structure_in_HSE06": {"point_group_within_0.1_Å": "m", "in_words": "One O lies between the sites, with 1 Si at 1.62 Å and 1 Hf at 2.05 Å. One Hf has 3 N at 2.00 to 2.02 Å, 1 O at 2.05 Å and 1 N at 2.19 Å, and lies 0.48 Å from a site of Si, which in the perfect crystal has 4 neighbours at a mean 1.73 Å. One Si lies between the sites, with 1 O at 1.62 Å and 3 N at 1.73 to 1.75 Å. A site of Si, which in the perfect crystal has 4 neighbours at a mean 1.73 Å, is empty, with 4 N at 1.75 to 1.81 Å from its middle. In all, the count of empty sites is 1, and that of guests and atoms off their own sites 4. The host's other largest moves are N by 0.36 Å and N by 0.36 Å.", "nearest_atoms_Å": ["N 1.09 -1.36 0.00", "O 0.16 1.02 0.00", "Hf 2.11 0.38 0.00", "Si -1.24 0.21 0.00", "N -2.36 1.53 0.00", "N -1.20 -0.72 1.48", "N -1.20 -0.72 -1.48", "N -3.73 -0.95 0.01", "N 2.58 1.24 -1.74", "N 2.58 1.24 1.74", "N 3.86 -0.94 0.00"]}, "Bader_charges_and_volumes_in_HSE06": "O -1.56 e and 13.9 Å³; Hf +2.51 e and 10.3 Å³; Si +3.21 e and 3.0 Å³", "elastic_dipole_eV": {"HSE06": [14.6, 30.2, 26.5, 0.0, 0.0, 5.5], "DD-r²SCAN": [15.4, 31.6, 27.4, 0.0, 0.0, 5.6], "r²SCAN": [15.0, 30.5, 25.9, 0.0, 0.0, 5.4]}, "relaxation_volume_Å3": {"HSE06": 14.8, "DD-r²SCAN": 14.7, "r²SCAN": 15.0}, "relaxation_volume_with_the_Fermi_level_at_the_conduction_band_Å3": {"HSE06": 10.4, "DD-r²SCAN": 10.2, "r²SCAN": 10.4}, "slopes_of_the_formation_energy": {"meV_per_%_of_biaxial_strain": {"(0 0 1)": {"HSE06": -340, "DD-r²SCAN": -360, "r²SCAN": -352}}, "meV_per_%_of_strain_under_uniaxial_stress": {"[1 0 0]": {"HSE06": 13, "DD-r²SCAN": 12, "r²SCAN": 8}, "[1 1 0]": {"HSE06": -222, "DD-r²SCAN": -230, "r²SCAN": -223}, "[0 1 0]": {"HSE06": -86, "DD-r²SCAN": -93, "r²SCAN": -91}}}}], "levels": [{"transition": "(0/-2)", "above_the_valence_band_eV": {"HSE06": 2.32, "DD-r²SCAN": 2.8, "r²SCAN": 1.61}, "growth_of_its_distance_from_the_valence_band_meV_per_GPa": {"HSE06": 2, "DD-r²SCAN": 2, "r²SCAN": 2}, "growth_of_its_distance_from_the_conduction_band_meV_per_GPa": {"HSE06": 12, "DD-r²SCAN": 12, "r²SCAN": 12}}], "agreement_of_the_methods": "Each of the defect's volumes and slopes has 3 methods. Of the 12 that aren't close to zero, they agree on every sign, and their range is a median 4% of the largest size. They agree on the order of the charges' volumes.", "series_in_HSE06": {"hydrostatic_pressure": {"volume_change_%": [-1.5, 0.0, 1.5], "pressure_GPa": [3.96, 0.0, -3.74], "band_gap_eV": [5.837, 5.784, 5.731], "charge_0": {"change_in_formation_energy_meV": [343, 0, -338], "mean_distance_from_Hf_to_its_4_nearest_N_Å": [2.028, 2.036, 2.044], "mean_distance_from_O_to_its_1_nearest_N_Å": [1.458, 1.458, 1.458]}, "charge_-2": {"change_in_formation_energy_meV": [349, 0, -360], "mean_distance_from_O_to_its_1_nearest_Si_Å": [1.63, 1.622, 1.618], "mean_distance_from_Hf_to_its_4_nearest_N_Å": [2.049, 2.054, 2.06]}, "(0/-2)_above_the_valence_band_eV": [2.328, 2.325, 2.314]}, "biaxial_strain_on_(0 0 1)": {"strain_%": [-2.0, -1.0, 0.0, 1.0, 2.0], "stress_GPa": [-12.24, -6.02, 0.0, 5.8, 11.34], "volume_change_per_unit_strain": 1.59, "band_gap_eV": [5.433, 5.61, 5.784, 5.918, 5.763], "rise_of_the_valence_top_beyond_its_mean_slope_meV": [2, 1, 0, 1, 4], "charge_0": {"change_in_formation_energy_meV": [518, 266, 0, -280, -573], "mean_distance_from_Hf_to_its_4_nearest_N_Å": [2.022, 2.029, 2.036, 2.044, 2.052], "mean_distance_from_O_to_its_1_nearest_N_Å": [1.457, 1.457, 1.458, 1.458, 1.457]}, "charge_-2": {"change_in_formation_energy_meV": [415, 299, 0, -367, -782], "mean_distance_from_O_to_its_1_nearest_Si_Å": [1.749, 1.707, 1.622, 1.614, 1.61], "mean_distance_from_Hf_to_its_4_nearest_N_Å": [2.074, 2.075, 2.054, 2.058, 2.065]}, "(0/-2)_above_the_valence_band_eV": [2.274, 2.342, 2.325, 2.282, 2.221]}, "uniaxial_stress_along_[1 0 0]_unless_another_is_named": {"strain_%": [-1.0, 0.0, 1.0], "stress_GPa": [-3.38, 0.0, 3.43], "volume_change_per_unit_strain": 0.46, "band_gap_eV": [5.732, 5.784, 5.831], "charge_0": {"direction": ["[1 0 0]", null, "[1 1 0]"], "change_in_formation_energy_meV": [36, 0, -116], "mean_distance_from_Hf_to_its_4_nearest_N_Å": [2.035, 2.036, 2.038], "mean_distance_from_O_to_its_1_nearest_N_Å": [1.458, 1.458, 1.459]}, "charge_-2": {"direction": ["[1 0 0]", null, "[1 1 0]"], "change_in_formation_energy_meV": [-27, 0, -224], "mean_distance_from_O_to_its_1_nearest_Si_Å": [1.633, 1.622, 1.621], "mean_distance_from_Hf_to_its_4_nearest_N_Å": [2.056, 2.054, 2.057]}, "(0/-2)_above_the_valence_band_eV": [2.293, 2.325, 2.271]}}, "run_times": ["HSE06 relaxation and search for lower states of the perfect supercell, in the DFT code (168 atoms): 25 s on one H200.", "HSE06 relaxation and search for lower states, in the DFT code, 2 runs (169 atoms): 27 to 30 s each on one H100.", "HSE06 relaxations and searches for lower states under strain of the perfect supercell, in the DFT code, 3 runs (168 atoms): 36 to 72 s each on one H200.", "HSE06 relaxations and searches for lower states under strain of the perfect supercell, in the DFT code (168 atoms): 38 s on one H100.", "HSE06 relaxations and searches for lower states under strain, in the DFT code, 2 runs (169 atoms): 149 to 168 s each on one H100.", "DD-r²SCAN relaxation and search for lower states of the perfect supercell, in the DFT code (168 atoms): 33 s on one H100.", "DD-r²SCAN relaxation and search for lower states, in the DFT code, 2 runs (169 atoms): 36 to 40 s each on one H100.", "r²SCAN relaxation and search for lower states of the perfect supercell, in the DFT code (168 atoms): 95 s on 8 vCPUs (AMD EPYC).", "r²SCAN relaxation and search for lower states, in the DFT code, 2 runs (169 atoms): 159 to 201 s each on 8 vCPUs (AMD EPYC 9755)."]}